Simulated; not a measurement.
{"formula": "Bi2MgF12", "space_group": "P-1", "property": "phonon spectrum", "method": {"name": "harmonic phonons by finite displacements in r²SCAN+rVV10", "program": "The DFT code for the forces and phonopy 4.13 for the interpolation, with our own scripts for the force constants and sums", "known_error": "In our tests of r²SCAN on insulators without moments, the highest optical frequency at Γ, without any longitudinal shift, was typically 1.3% from the measured one (91 crystals) and the entropy at 298 K 1.2% (62), with nine in ten within about 6 and 4%, but one soft polar mode was 30% too low."}, "notes": ["The force constants are from frozen waves at 8 distinct wavevectors, on a superlattice that is at least 9 Å across.", "The LO–TO splitting is from Born charges and ε∞ found by perturbation theory with r²SCAN.", "The optical frequencies at Γ are without the shift of the longitudinal modes.", "The sums over the modes are given whether or not the crystal survives to each temperature, and leave out anharmonicity and thermal expansion.", "An instability between the calculated wavevectors could be missed, as could a weak one to a uniform strain.", "The Debye temperature is that of a Debye spectrum with the same mean frequency, and can lie far from the usual one, which rests on the sound waves.", "The dispersion's lines are in the reciprocal axes of the conventional cell, and run from Γ up to the wave that doubles the primitive cell. A point with * is interpolated, which is least sure for the lowest branches, and can make a real mode imaginary. At ζ = 0 the longitudinal modes have their shift for that direction. On a superlattice under 10 Å across, a low mode with * can be off by half or more, as one was in our test of HfVGe.", "Wavevectors q are in the reciprocal axes of the conventional cell.", "The vibrations are calculated without spin–orbit coupling, which can shift them with such heavy atoms.", "The remaining notes are on the crystal's structure and ground state.", "The gap of a halide in r²SCAN+rVV10 is typically 25 to 35% too narrow, by our tests."], "caution": "Some of these results are doubtful; see the notes after them.", "structure": {"cell": {"a": 4.993, "b": 5.431, "c": 8.578, "alpha": 74.06, "beta": 89.55, "gamma": 63.44}, "sites": [["Bi", "2i", 0.2657, 0.5171, 0.7271], ["Mg", "1a", 0, 0, 0], ["F", "2i", -0.0012, 0.7433, 0.8737], ["F", "2i", 0.0507, 0.2481, 0.4617], ["F", "2i", 0.0633, 0.2571, 0.8044], ["F", "2i", 0.4433, 0.7539, 0.0599], ["F", "2i", 0.4455, 0.7507, 0.3805], ["F", "2i", 0.4688, 0.759, 0.7126]], "relaxed_in": "r²SCAN+rVV10", "starting_structure": "a guess, made by putting other elements into another crystal's structure, and relaxing or resizing it with learned potentials"}, "values": {"has_imaginary_modes": false, "highest_frequency_cm-1": 624, "optical_frequencies_at_gamma_cm-1": [68, 71, 85, 101, 106, 114, 117, 129, 131, 152, 152, 163, 167, 177, 182, 184, 190, 198, 216, 221, 231, 240, 247, 258, 268, 283, 296, 359, 363, 373, 464, 470, 491, 498, 543, 566, 583, 585, 589, 590, 598, 602], "highest_longitudinal_frequency_at_gamma_cm-1": 624, "frequencies_at_zone_boundary_cm-1": {"q = (0, 0, 1/2)": [28, 35, 43, 57, 58, 64, 97, 109, 125, 125, 134, 139, 152, 153, 158, 171, 179, 184, 191, 195, 209, 219, 226, 229, 242, 251, 261, 262, 284, 296, 359, 366, 386, 465, 470, 491, 498, 568, 580, 586, 587, 590, 590, 608, 609], "q = (0, 1/2, 1/2)": [45, 54, 63, 71, 73, 86, 101, 112, 113, 126, 134, 145, 146, 163, 168, 172, 176, 184, 188, 197, 202, 213, 226, 228, 240, 249, 256, 256, 271, 295, 362, 368, 399, 467, 489, 492, 522, 542, 553, 583, 589, 595, 597, 603, 610], "q = (1/2, 1/2, 0)": [47, 51, 68, 71, 76, 90, 96, 106, 113, 117, 128, 137, 147, 159, 160, 166, 171, 180, 184, 208, 216, 216, 224, 234, 240, 246, 255, 257, 277, 286, 363, 374, 400, 467, 488, 495, 531, 544, 546, 584, 586, 592, 592, 602, 613], "q = (1/2, 0, 1/2)": [53, 54, 64, 70, 74, 81, 103, 103, 109, 122, 128, 139, 148, 155, 159, 165, 172, 194, 194, 202, 205, 207, 222, 230, 239, 245, 259, 270, 271, 297, 364, 367, 399, 470, 486, 498, 512, 547, 553, 587, 589, 590, 590, 607, 608], "q = (0, 1/2, 0)": [54, 57, 58, 63, 73, 83, 104, 116, 117, 120, 131, 143, 153, 158, 160, 171, 179, 179, 197, 200, 206, 210, 224, 236, 243, 245, 248, 255, 270, 294, 365, 369, 398, 467, 489, 492, 517, 551, 552, 585, 587, 593, 593, 601, 615], "q = (1/2, 0, 0)": [54, 59, 65, 67, 74, 75, 96, 115, 118, 119, 124, 128, 141, 151, 168, 176, 182, 185, 194, 198, 203, 210, 222, 226, 229, 252, 265, 270, 273, 296, 362, 367, 400, 471, 487, 498, 509, 546, 555, 586, 586, 591, 591, 608, 608], "q = (1/2, 1/2, 1/2)": [55, 58, 62, 68, 74, 88, 108, 109, 110, 117, 128, 139, 148, 150, 162, 168, 177, 180, 190, 194, 211, 222, 225, 227, 238, 247, 261, 264, 276, 287, 362, 374, 399, 466, 487, 495, 521, 546, 553, 584, 585, 588, 596, 600, 613]}, "dispersion_cm-1": {"(ζ, 0, 0)": {"ζ = 0": [0, 0, 0, 68, 71, 85, 101, 107, 114, 117, 129, 132, 152, 159, 163, 167, 177, 182, 189, 197, 216, 218, 223, 233, 240, 247, 259, 268, 283, 296, 361, 372, 381, 464, 470, 496, 519, 543, 566, 583, 589, 589, 591, 602, 622], "ζ = 1/4*": [34, 39, 55, 70, 71, 75, 100, 106, 112, 123, 128, 140, 147, 158, 163, 168, 176, 181, 189, 195, 209, 219, 223, 228, 235, 257, 260, 266, 284, 288, 362, 369, 391, 470, 474, 497, 520, 539, 564, 584, 588, 591, 592, 600, 617], "ζ = 1/2": [54, 59, 65, 67, 74, 75, 96, 115, 118, 119, 124, 128, 141, 151, 168, 176, 182, 185, 194, 198, 203, 210, 222, 226, 229, 252, 265, 270, 273, 296, 362, 367, 400, 471, 487, 498, 509, 546, 555, 586, 586, 591, 591, 608, 608]}, "(0, ζ, 0)": {"ζ = 0": [0, 0, 0, 68, 71, 85, 102, 106, 114, 117, 129, 132, 152, 153, 167, 169, 177, 182, 190, 196, 216, 217, 231, 231, 240, 247, 262, 268, 283, 296, 359, 369, 378, 464, 470, 496, 515, 550, 566, 583, 588, 589, 598, 602, 619], "ζ = 1/4*": [33, 35, 55, 69, 71, 75, 102, 110, 118, 120, 127, 139, 156, 159, 162, 169, 173, 177, 192, 201, 210, 218, 226, 232, 242, 247, 254, 261, 277, 295, 364, 367, 389, 467, 478, 493, 521, 544, 564, 585, 587, 591, 596, 600, 617], "ζ = 1/2": [54, 57, 58, 63, 73, 83, 104, 116, 117, 120, 131, 143, 153, 158, 160, 171, 179, 179, 197, 200, 206, 210, 224, 236, 243, 245, 248, 255, 270, 294, 365, 369, 398, 467, 489, 492, 517, 551, 552, 585, 587, 593, 593, 601, 615]}, "(0, 0, ζ)": {"ζ = 0": [0, 0, 0, 68, 71, 85, 101, 107, 116, 117, 129, 138, 152, 153, 167, 177, 178, 182, 185, 197, 216, 217, 225, 231, 240, 247, 259, 268, 283, 296, 359, 365, 386, 464, 470, 491, 498, 566, 583, 584, 588, 589, 591, 602, 613], "ζ = 1/4*": [18, 22, 27, 64, 66, 74, 99, 111, 118, 122, 130, 143, 150, 153, 162, 175, 179, 182, 187, 198, 212, 218, 226, 230, 242, 249, 259, 266, 284, 296, 359, 365, 386, 465, 470, 491, 498, 567, 581, 585, 587, 589, 590, 604, 612], "ζ = 1/2": [28, 35, 43, 57, 58, 64, 97, 109, 125, 125, 134, 139, 152, 153, 158, 171, 179, 184, 191, 195, 209, 219, 226, 229, 242, 251, 261, 262, 284, 296, 359, 366, 386, 465, 470, 491, 498, 568, 580, 586, 587, 590, 590, 608, 609]}}, "density_of_states": {"bin_width_cm-1": 40, "percent_of_modes": [2, 11, 8, 10, 13, 11, 9, 3, 0, 7, 0, 3, 4, 5, 10, 4]}, "mean_frequency_cm-1": 282, "mean_frequency_by_element_cm-1": {"Bi": 152, "Mg": 328, "F": 300}, "debye_temperature_of_the_mean_frequency_K": 541, "widest_gap_cm-1": 64, "branch_groups": [{"branches": 30, "range_cm-1": [0, 297], "kinetic_energy_percent": {"F": 80, "Bi": 17}}, {"branches": 3, "range_cm-1": [359, 400], "kinetic_energy_percent": {"Mg": 63, "F": 33}}, {"branches": 12, "range_cm-1": [464, 624], "kinetic_energy_percent": {"F": 92}}], "zero_point_energy_meV_per_atom": 52.4, "vibrational_free_energy_meV_per_atom": {"50 K": 52, "100 K": 49, "200 K": 35, "298 K": 13, "600 K": -95, "1000 K": -295}, "vibrational_entropy_J_per_K_mol_atoms": {"50 K": 2.8, "100 K": 8.2, "200 K": 18.1, "298 K": 25.8, "600 K": 41.5, "1000 K": 53.9}, "isochoric_heat_capacity_J_per_K_mol_atoms": {"50 K": 5.0, "100 K": 11.0, "200 K": 17.6, "298 K": 20.7, "600 K": 23.7, "1000 K": 24.5}, "isochoric_specific_heat_at_298_K_J_per_g_K": 0.464, "mean_on_site_force_constant_N_per_m": {"Bi": 643, "Mg": 171, "F": 137}, "rms_displacement_along_one_axis_at_298_K_Å": {"Bi": 0.099, "Mg": 0.105, "F": 0.133}, "rms_displacement_along_one_axis_at_0_K_Å": {"Bi": 0.033, "Mg": 0.053, "F": 0.067}, "rms_displacement_by_axis_at_298_K_Å": {"Bi": {"a": 0.099, "b": 0.095, "c": 0.103}, "Mg": {"a": 0.105, "b": 0.099, "c": 0.112}, "F": {"a": 0.131, "b": 0.131, "c": 0.136}}}, "ground_state": {"method": "r²SCAN+rVV10", "program": "dft", "energy_above_hull_meV_per_atom": 0, "magnetic_order": "none"}, "notes_on_the_results": {"notes": ["The zone's boundary is listed only where a wave doubles the cell. The softest mode there has 65% of its kinetic energy on Bi and 31% on F, and moves the atoms mostly along b. F moves furthest.", "The displacements are rough, since they rest on long waves that slide layers, chains or molecules past one another.", "The remaining notes are on the crystal's structure and ground state.", "Learned potentials relaxed some other structures of this formula and put them higher, and DFT didn't calculate them, so one may still be lower."]}, "run_times": {"this_property": ["r²SCAN+rVV10 single point, 217 runs: from 8 s (15 atoms, 96 k-points) to 23 s (30 atoms, 48 k-points) on 16 vCPUs (AMD EPYC), summing to 55 min.", "r²SCAN DFPT permittivity and Born charges with their ground state (15 atoms, 60 k-points, further k-points of its own for the field's response): 26 s on 16 vCPUs (AMD EPYC).", "phonopy, phonon spectrum and thermal properties from given force constants (15 atoms): 8 s on 4 vCPUs (AMD EPYC).", "phonopy, phonon density of states from given force constants (15 atoms): 4 s on 4 vCPUs (AMD EPYC).", "phonopy, phonon dispersion from given force constants (15 atoms): 2 s on 4 vCPUs (AMD EPYC).", "Together these used 15 vCPU-hours."]}}